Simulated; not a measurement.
{"material": "P6₃/mmc NiSb(10-10) on P4/nmm NaMgAs(001)", "family": "metals on semiconductors and insulators", "design": {"substrate": "NaMgAs", "film": "NiSb", "fit": 1}, "method": "One abrupt interface between two stoichiometric slabs in vacuum, at 0 K, with the film strained to the substrate. Indices are on the axes of each space group's standard setting. Each crystal was relaxed beforehand in r²SCAN+rVV10 in VASP. The learned potential PET-MAD ranked its faces and endings, and with D3 chose the arrangement, and but for magnetic metals and some other magnets set the film's thinning and inner displacements and each slab's far face, which DFT holds as they are. r²SCAN+rVV10 in our DFT code (PAW, 480 eV, dipole correction) relaxed up to 6 Å on each side of the interface, and the same atoms of each slab alone, for up to three pairs of endings. The values are those of the pair with the highest work of separation less the cost of its two cuts, which is the potential's less what the bare slabs gain in DFT. Band edges are those of the unstrained bulk crystals in HSE06, plus any spin–orbit shift from r²SCAN in VASP, lined up by the atoms' potentials in each slab's middle, and followed to the interface along any field there.", "check_against_measurements": {"summary": "The barriers were compared with published measurements on 249 pairs, whatever face was measured and with a pair's two barriers related by its measured gap, and were 0.45 eV off for electrons and 0.53 for holes (root mean square), with the largest misses on wide gaps. Their differences between two substrates under one metal beat predicting none, though for electrons only narrowly without the gaps of over 5 eV, but those between two metals on one substrate didn't: they were 0.44 eV off against 0.38, though 70% of those measured at 0.2 eV or more had the right sign. The works were compared with those of 62 pairs, mostly from liquid drops on ceramics or glass and then raised by 28% (the median by which the solid metals' calculated surface energies exceed their liquids' measured surface tensions), and were 0.76 J/m² too high on average, most of all on nitrides, SiC and diamond, and their differences were worse than predicting none (1.04 against 0.54 J/m²). The dipole is unchecked. Where two metals' barriers were calculated to differ by 0.65 eV or more, the measured difference was typically a third of that, so a ranking of metals is the calculation's, and may not hold in real contacts. The 25 electron barriers that were calculated at 0.6 eV or less, with 1.5 eV or more for holes, were 0.5 eV too low on average. About a fifth of the library was added after this comparison: most of its magnets, ordered alloys and semimetals, every crystal of over 24 atoms, and those with Pr, Nd or a noble gas. Eleven electron barriers with those metals, seven of them Cr's, were then 0.77 eV off, or 0.43 without Cr on BN, which was 2.2 eV too low. Three more were stopped unfinished.", "properties": {"electron barrier": {"bar": "missed, with an error in a change of substrate of 0.63 eV, against a bar of 0.40 and 1.31 for predicting no change", "least_change_taken_as_resolved": "0.65 eV"}, "hole barrier": {"bar": "missed, with an error in a change of substrate of 0.80 eV, against a bar of 0.40 and 1.71 for predicting no change", "least_change_taken_as_resolved": "0.8 eV"}}, "failed": {"a barrier's change between two metals on one substrate": "an error of 0.44 eV, against a bar of 0.40 and 0.38 for predicting no change", "work of separation": "an error in a change of 1.04 J/m², against a bar of 0.45 and 0.54 for predicting no change"}}, "known_limit": "Against measurements of liquid metals on crystals with a gap, this method's works of separation did worse than predicting no change. They are those of ideal, clean faces, and can be many times the measured ones, above all on diamond, SiC and nitrides.", "warnings": ["Nothing tests how far the two crystals would react in time, or whether this interface could be grown. Other faces, endings or oxygen contents can give very different values."], "caution": "Some of these results are doubtful; see the notes after them.", "substrate": {"formula": "NaMgAs", "space_group": "P4/nmm", "lattice_lengths_A": [4.365, 4.365, 7.084], "face": "(001)", "cells_in_the_ending": 1, "outer_planes_before_relaxing": "Na, As at 1.0 Å, Mg₂ at 2.6 Å", "on_the_relaxed_bare_face": "each element's outermost atom lies at a depth of 0.0 Å for Na, 0.9 Å for As and 2.5 Å for Mg", "hse06_gap_eV": 1.76, "r2scan_rvv10_gap_without_spin_orbit_coupling_eV": 1.73, "spin_orbit_coupling_included": true, "bare_ionisation_energy_eV": 3.19, "bare_electron_affinity_eV": 1.44}, "film": {"formula": "NiSb", "space_group": "P6_3/mmc", "lattice_lengths_A": [3.915, 3.915, 5.102], "face": "(10-10)", "cells_in_the_ending": 1, "outer_planes_before_relaxing": "Sb, Ni₂ at 1.1 Å, Sb at 2.3 Å", "on_the_relaxed_bare_face": "each element's outermost atom lies at a depth of 0.0 Å for Sb and 1.2 Å for Ni", "note": "The lattice lengths are the unstrained crystal's, and the bare levels the strained film's.", "bare_work_function_eV": 4.7}, "fit": "7 cells of NiSb(10-10) on 7 of NaMgAs(001), with [1-213] along [110], in 133.4 Å² and 238 atoms; the film is strained by −0.1% and −4.5% in the plane and +2.4% along its normal", "values": {"electron_barrier_eV": 1.24, "hole_barrier_eV": 0.52, "work_of_separation_J_per_m2": 0.53, "shortest_distance_across_A": 2.82, "interface_dipole_eV": 2.03}, "standard_errors": {}, "definitions": {"electron_barrier_eV": "The substrate's conduction edge less the Fermi level.", "hole_barrier_eV": "The Fermi level less the substrate's valence edge.", "work_of_separation_J_per_m2": "The energy to part the interface into two relaxed slabs, with the film still strained.", "shortest_distance_across_A": "The shortest distance between an atom of the substrate and one of the film.", "interface_dipole_eV": "How far joining raises the film's levels against the substrate's, from where a common vacuum level puts them."}, "search": ["the learned potential PET-MAD, with D3's dispersion, relaxed 32 placings, and has a work of separation of 0.70 J/m² for this one", "NaMgAs ends, before relaxing and in one cell of its face, in Na, As at 1.0 Å, Mg₂ at 2.6 Å", "NiSb ends, before relaxing and in one cell of its face, in Sb, Ni₂ at 1.1 Å, Sb at 2.3 Å"], "other_endings": [], "bonding": "shortest distance across 2.82 Å (Sb–As, the film's atom first); contacts within 1.17 times their covalent radii and 0.7 Å of both atoms' shortest: Sb–As 2.2 per nm² at 2.82–2.98 Å, Sb–Na 9.7 per nm² at 2.88–3.57 Å, Ni–Na 7.5 per nm² at 3.08–3.38 Å", "structure": {"cell_A": [[4.365, 4.365, 0.0], [-17.461, 13.096, 0.0], [0.0, 0.0, 48.0]], "symbols": "Na As Mg Mg As Na Na As Mg Mg As Na Na As Mg Mg As Na Na As Mg Mg As Na Na As Mg Mg As Na Na As Mg Mg As Na Na As Mg Mg As Na Na As Mg Mg As Na Na As Mg Mg As Na Na As Mg Mg As Na Na As Mg Mg As Na Na As Mg Mg As Na Na As Mg Mg As Na Na As Mg Mg As Na Na As Mg Mg As Na Na As Mg Mg As Na Na As Mg Mg As Na Na As Mg Mg As Na Na As Mg Mg As Na Na As Mg Mg As Na Na As Mg Mg As Na Sb Ni Ni Sb Sb Ni Ni Sb Sb Ni Ni Sb Sb Ni Ni Sb Sb Ni Ni Sb Sb Ni Ni Sb Sb Ni Ni Sb Sb Ni Ni Sb Sb Ni Ni Sb Sb Ni Ni Sb Sb Ni Ni Sb Sb Ni Ni Sb Sb Ni Ni Sb Sb Ni Ni Sb Sb Ni Ni Sb Sb Ni Ni Sb Sb Ni Ni Sb Sb Ni Ni Sb Sb Ni Ni Sb Sb Ni Ni Sb Sb Ni Ni Sb Sb Ni Ni Sb Sb Ni Ni Sb Sb Ni Ni Sb Sb Ni Ni Sb Sb Ni Ni Sb Sb Ni Ni Sb Sb Ni Ni Sb", "substrate_atoms": 126, "positions_from_the_learned_potential_A": [[-13.1, 15.28, 7.05], [-10.92, 13.1, 7.97], [-13.11, 13.1, 9.52], [-10.92, 15.28, 9.53], [-13.1, 15.28, 11.05], [-10.91, 13.1, 12.07], [-13.1, 15.28, 13.98], [-10.91, 13.1, 15.02], [-13.1, 13.1, 16.56], [-10.91, 15.28, 16.56], [-13.1, 15.28, 18.11], [-10.91, 13.1, 19.15], [-13.1, 15.28, 21.06], [-10.83, 13.07, 22.21], [-13.07, 13.14, 23.72], [-10.89, 15.32, 23.69], [-13.1, 15.37, 25.08], [-10.9, 13.77, 26.65], [-8.74, 10.92, 7.05], [-6.56, 8.73, 7.97], [-8.74, 8.73, 9.52], [-6.56, 10.91, 9.53], [-8.74, 10.92, 11.05], [-6.55, 8.73, 12.07], [-8.73, 10.91, 13.98], [-6.55, 8.73, 15.02], [-8.73, 8.73, 16.56], [-6.55, 10.91, 16.56], [-8.73, 10.91, 18.11], [-6.55, 8.73, 19.15], [-8.73, 10.91, 21.06], [-6.64, 8.74, 22.21], [-8.76, 8.7, 23.8], [-6.56, 10.87, 23.79], [-8.74, 10.9, 25.35], [-6.58, 8.04, 26.65], [-13.1, 10.92, 7.05], [-10.92, 8.73, 7.97], [-8.74, 13.1, 9.52], [-10.92, 10.91, 9.53], [-13.1, 10.92, 11.05], [-10.91, 8.73, 12.07], [-13.1, 10.91, 13.98], [-10.91, 8.73, 15.02], [-8.73, 13.1, 16.56], [-10.91, 10.91, 16.56], [-13.1, 10.91, 18.11], [-10.91, 8.73, 19.15], [-13.1, 10.91, 21.06], [-10.92, 8.72, 22.26], [-8.72, 13.11, 23.8], [-10.91, 10.93, 23.79], [-13.06, 10.96, 25.31], [-10.91, 8.72, 26.59], [-4.37, 6.55, 7.05], [-2.19, 4.37, 7.97], [-4.38, 4.36, 9.52], [-2.19, 6.55, 9.53], [-4.37, 6.55, 11.05], [-2.18, 4.37, 12.07], [-4.37, 6.55, 13.98], [-2.18, 4.37, 15.02], [-4.37, 4.37, 16.56], [-2.18, 6.55, 16.56], [-4.37, 6.55, 18.11], [-2.18, 4.37, 19.15], [-4.37, 6.55, 21.06], [-2.25, 4.4, 21.95], [-4.46, 4.34, 23.51], [-2.23, 6.55, 23.51], [-4.38, 6.45, 25.07], [-2.27, 4.08, 25.72], [-4.37, 10.92, 7.05], [-2.19, 8.73, 7.97], [-4.38, 8.73, 9.52], [-6.56, 6.55, 9.53], [-4.37, 10.92, 11.05], [-2.18, 8.73, 12.07], [-4.37, 10.91, 13.98], [-2.18, 8.73, 15.02], [-4.37, 8.73, 16.56], [-6.55, 6.55, 16.56], [-4.37, 10.91, 18.11], [-2.18, 8.73, 19.15], [-4.37, 10.91, 21.06], [-2.31, 8.78, 22.04], [-4.41, 8.68, 23.71], [-6.58, 6.49, 23.69], [-4.41, 10.84, 25.31], [-2.26, 7.38, 26.76], [-0.01, 2.19, 7.05], [-15.29, 13.1, 7.97], [4.35, 4.36, 9.52], [2.17, 2.18, 9.53], [-0.01, 2.18, 11.05], [-15.28, 13.1, 12.07], [0.0, 2.18, 13.98], [-15.28, 13.1, 15.02], [0.0, 0.0, 16.56], [2.18, 2.18, 16.56], [0.0, 2.18, 18.11], [-15.28, 13.1, 19.15], [0.0, 2.18, 21.06], [-15.16, 13.03, 22.05], [-17.38, 13.11, 23.51], [-15.25, 15.27, 23.51], [-0.02, 2.23, 24.9], [-15.26, 14.41, 26.73], [-0.01, 6.55, 7.05], [2.17, 4.37, 7.97], [-0.01, 4.36, 9.52], [-2.19, 2.18, 9.53], [-0.01, 6.55, 11.05], [2.18, 4.37, 12.07], [0.0, 6.55, 13.98], [2.18, 4.37, 15.02], [0.0, 4.37, 16.56], [-2.18, 2.18, 16.56], [0.0, 6.55, 18.11], [2.18, 4.37, 19.15], [0.0, 6.55, 21.06], [2.23, 4.32, 21.95], [-0.01, 4.36, 23.41], [-2.19, 2.18, 23.35], [-0.0, 6.49, 24.91], [2.26, 4.66, 25.73], [0.33, 6.83, 40.95], [-1.67, 5.92, 39.7], [-1.41, 8.37, 39.71], [-3.1, 9.95, 38.69], [-1.54, 7.14, 37.5], [-3.57, 6.2, 36.35], [-3.26, 8.71, 36.35], [-5.6, 5.27, 35.16], [0.33, 6.83, 34.09], [-1.7, 5.92, 32.92], [-1.4, 8.42, 32.92], [-7.47, 5.62, 31.71], [-1.55, 7.19, 30.62], [0.15, 5.58, 29.66], [-3.87, 3.76, 29.59], [-5.51, 5.36, 28.32], [-3.41, 7.46, 40.95], [-5.42, 6.54, 39.7], [-5.15, 8.99, 39.71], [-6.84, 10.57, 38.69], [-5.28, 7.77, 37.5], [-7.31, 6.83, 36.35], [-7.0, 9.33, 36.35], [-4.97, 10.26, 35.16], [-3.41, 7.46, 34.09], [-5.45, 6.55, 32.9], [-5.13, 9.04, 32.9], [-6.84, 10.59, 31.66], [-5.29, 7.82, 30.58], [-3.57, 6.24, 29.59], [-3.22, 8.76, 29.47], [-4.88, 10.33, 28.18], [-7.15, 8.08, 40.95], [-9.16, 7.17, 39.7], [-8.89, 9.62, 39.71], [-10.58, 11.2, 38.69], [-9.02, 8.39, 37.5], [-6.69, 11.82, 36.35], [-10.74, 9.96, 36.35], [-8.71, 10.89, 35.16], [-7.16, 8.08, 34.09], [-9.19, 7.17, 32.87], [-8.86, 9.64, 32.87], [-10.59, 11.18, 31.66], [-9.03, 8.41, 30.54], [-7.3, 6.86, 29.48], [-6.97, 9.37, 29.39], [-8.72, 10.89, 28.18], [-10.9, 8.7, 40.95], [-8.53, 12.16, 39.7], [-12.64, 10.24, 39.71], [-14.33, 11.82, 38.69], [-8.4, 13.38, 37.5], [-10.43, 12.44, 36.35], [-10.12, 14.94, 36.35], [-12.46, 11.51, 35.16], [-10.9, 8.7, 34.09], [-8.57, 12.13, 32.87], [-12.6, 10.24, 32.88], [-14.33, 11.79, 31.72], [-8.4, 13.36, 30.54], [-6.68, 11.82, 29.38], [-10.75, 9.95, 29.38], [-12.55, 11.45, 28.18], [-10.27, 13.69, 40.95], [-12.28, 12.78, 39.7], [-12.01, 15.23, 39.71], [-13.7, 16.81, 38.69], [-12.14, 14.0, 37.5], [-14.17, 13.06, 36.35], [-13.86, 15.57, 36.35], [-11.83, 16.5, 35.16], [-10.27, 13.69, 34.09], [-12.29, 12.73, 32.9], [-11.98, 15.22, 32.9], [-13.7, 16.79, 31.79], [-12.14, 13.95, 30.59], [-10.47, 12.41, 29.39], [-10.14, 14.91, 29.48], [-11.92, 16.43, 28.33], [-14.01, 14.32, 40.95], [-16.02, 13.4, 39.7], [1.71, 2.76, 39.71], [0.02, 4.34, 38.69], [-15.88, 14.63, 37.5], [-0.45, 0.59, 36.35], [-0.14, 3.1, 36.35], [1.89, 4.03, 35.16], [-14.02, 14.32, 34.09], [-16.03, 13.36, 32.92], [1.73, 2.76, 32.92], [0.02, 4.34, 31.84], [-15.88, 14.58, 30.63], [-14.21, 13.01, 29.48], [-13.85, 15.54, 29.6], [1.85, 4.02, 28.49], [-0.29, 1.84, 40.95], [2.07, 5.3, 39.7], [-2.03, 3.38, 39.71], [-3.72, 4.96, 38.69], [-2.16, 2.16, 37.5], [0.17, 5.58, 36.35], [-3.88, 3.72, 36.35], [-1.85, 4.65, 35.16], [-0.3, 1.84, 34.09], [2.06, 5.27, 32.93], [-2.03, 3.41, 32.93], [-3.73, 4.99, 31.79], [-2.17, 2.16, 30.63], [-0.46, 0.56, 29.6], [-0.12, 3.09, 29.66], [-1.81, 4.66, 28.49]], "relaxed_positions_A": [[-13.1, 15.28, 7.05], [-10.92, 13.1, 7.97], [-13.11, 13.1, 9.52], [-10.92, 15.28, 9.53], [-13.1, 15.28, 11.05], [-10.91, 13.1, 12.07], [-13.1, 15.28, 13.98], [-10.91, 13.1, 15.02], [-13.1, 13.1, 16.56], [-10.91, 15.28, 16.56], [-13.1, 15.28, 18.11], [-10.91, 13.1, 19.15], [-13.1, 15.28, 21.06], [-10.84, 13.07, 22.21], [-13.06, 13.13, 23.74], [-10.89, 15.32, 23.7], [-13.09, 15.37, 25.1], [-10.89, 13.76, 26.67], [-8.74, 10.92, 7.05], [-6.56, 8.73, 7.97], [-8.74, 8.73, 9.52], [-6.56, 10.91, 9.53], [-8.74, 10.92, 11.05], [-6.55, 8.73, 12.07], [-8.73, 10.91, 13.98], [-6.55, 8.73, 15.02], [-8.73, 8.73, 16.56], [-6.55, 10.91, 16.56], [-8.73, 10.91, 18.11], [-6.55, 8.73, 19.15], [-8.73, 10.91, 21.06], [-6.63, 8.74, 22.21], [-8.75, 8.7, 23.8], [-6.56, 10.88, 23.78], [-8.73, 10.9, 25.35], [-6.58, 8.03, 26.67], [-13.1, 10.92, 7.05], [-10.92, 8.73, 7.97], [-8.74, 13.1, 9.52], [-10.92, 10.91, 9.53], [-13.1, 10.92, 11.05], [-10.91, 8.73, 12.07], [-13.1, 10.91, 13.98], [-10.91, 8.73, 15.02], [-8.73, 13.1, 16.56], [-10.91, 10.91, 16.56], [-13.1, 10.91, 18.11], [-10.91, 8.73, 19.15], [-13.1, 10.91, 21.06], [-10.92, 8.72, 22.25], [-8.72, 13.11, 23.8], [-10.91, 10.93, 23.78], [-13.05, 10.95, 25.31], [-10.91, 8.71, 26.6], [-4.37, 6.55, 7.05], [-2.19, 4.37, 7.97], [-4.38, 4.36, 9.52], [-2.19, 6.55, 9.53], [-4.37, 6.55, 11.05], [-2.18, 4.37, 12.07], [-4.37, 6.55, 13.98], [-2.18, 4.37, 15.02], [-4.37, 4.37, 16.56], [-2.18, 6.55, 16.56], [-4.37, 6.55, 18.11], [-2.18, 4.37, 19.15], [-4.37, 6.55, 21.06], [-2.25, 4.4, 21.97], [-4.46, 4.34, 23.52], [-2.23, 6.55, 23.52], [-4.38, 6.44, 25.1], [-2.27, 4.07, 25.74], [-4.37, 10.92, 7.05], [-2.19, 8.73, 7.97], [-4.38, 8.73, 9.52], [-6.56, 6.55, 9.53], [-4.37, 10.92, 11.05], [-2.18, 8.73, 12.07], [-4.37, 10.91, 13.98], [-2.18, 8.73, 15.02], [-4.37, 8.73, 16.56], [-6.55, 6.55, 16.56], [-4.37, 10.91, 18.11], [-2.18, 8.73, 19.15], [-4.37, 10.91, 21.06], [-2.32, 8.78, 22.05], [-4.41, 8.68, 23.74], [-6.58, 6.49, 23.7], [-4.41, 10.87, 25.31], [-2.24, 7.37, 26.78], [-0.01, 2.19, 7.05], [-15.29, 13.1, 7.97], [4.35, 4.36, 9.52], [2.17, 2.18, 9.53], [-0.01, 2.18, 11.05], [-15.28, 13.1, 12.07], [0.0, 2.18, 13.98], [-15.28, 13.1, 15.02], [0.0, 0.0, 16.56], [2.18, 2.18, 16.56], [0.0, 2.18, 18.11], [-15.28, 13.1, 19.15], [0.0, 2.18, 21.06], [-15.15, 13.03, 22.06], [-17.38, 13.11, 23.52], [-15.24, 15.27, 23.52], [-0.01, 2.23, 24.92], [-15.25, 14.42, 26.76], [-0.01, 6.55, 7.05], [2.17, 4.37, 7.97], [-0.01, 4.36, 9.52], [-2.19, 2.18, 9.53], [-0.01, 6.55, 11.05], [2.18, 4.37, 12.07], [0.0, 6.55, 13.98], [2.18, 4.37, 15.02], [0.0, 4.37, 16.56], [-2.18, 2.18, 16.56], [0.0, 6.55, 18.11], [2.18, 4.37, 19.15], [0.0, 6.55, 21.06], [2.24, 4.32, 21.97], [-0.01, 4.36, 23.42], [-2.19, 2.18, 23.36], [-0.0, 6.49, 24.92], [2.26, 4.67, 25.75], [0.33, 6.83, 41.0], [-1.67, 5.92, 39.75], [-1.41, 8.37, 39.75], [-3.1, 9.95, 38.73], [-1.54, 7.15, 37.54], [-3.57, 6.21, 36.39], [-3.26, 8.71, 36.4], [-5.6, 5.28, 35.21], [0.33, 6.83, 34.13], [-1.69, 5.91, 32.96], [-1.4, 8.42, 32.96], [-7.47, 5.62, 31.75], [-1.56, 7.2, 30.64], [0.15, 5.59, 29.68], [-3.89, 3.76, 29.62], [-5.53, 5.37, 28.34], [-3.41, 7.46, 41.0], [-5.42, 6.55, 39.75], [-5.15, 8.99, 39.75], [-6.84, 10.58, 38.73], [-5.28, 7.77, 37.54], [-7.31, 6.83, 36.39], [-7.0, 9.33, 36.4], [-4.97, 10.26, 35.21], [-3.41, 7.46, 34.13], [-5.45, 6.55, 32.93], [-5.13, 9.04, 32.94], [-6.84, 10.59, 31.69], [-5.3, 7.83, 30.6], [-3.58, 6.23, 29.62], [-3.24, 8.77, 29.52], [-4.9, 10.32, 28.2], [-7.15, 8.08, 41.0], [-9.16, 7.17, 39.75], [-8.89, 9.62, 39.75], [-10.58, 11.2, 38.73], [-9.02, 8.39, 37.54], [-6.69, 11.82, 36.39], [-10.74, 9.96, 36.4], [-8.71, 10.89, 35.21], [-7.16, 8.08, 34.13], [-9.2, 7.16, 32.92], [-8.86, 9.64, 32.91], [-10.59, 11.18, 31.69], [-9.04, 8.41, 30.57], [-7.32, 6.85, 29.51], [-6.98, 9.37, 29.42], [-8.72, 10.89, 28.18], [-10.9, 8.71, 41.0], [-8.53, 12.16, 39.75], [-12.64, 10.24, 39.75], [-14.33, 11.82, 38.73], [-8.4, 13.38, 37.54], [-10.43, 12.44, 36.39], [-10.12, 14.95, 36.4], [-12.46, 11.51, 35.21], [-10.9, 8.71, 34.13], [-8.57, 12.13, 32.91], [-12.6, 10.25, 32.92], [-14.32, 11.79, 31.75], [-8.4, 13.36, 30.57], [-6.69, 11.81, 29.41], [-10.74, 9.96, 29.41], [-12.53, 11.46, 28.2], [-10.27, 13.69, 41.0], [-12.28, 12.78, 39.75], [-12.01, 15.23, 39.75], [-13.7, 16.81, 38.73], [-12.14, 14.01, 37.54], [-14.17, 13.07, 36.39], [-13.86, 15.57, 36.4], [-11.83, 16.5, 35.21], [-10.27, 13.69, 34.13], [-12.3, 12.74, 32.94], [-11.98, 15.23, 32.94], [-13.7, 16.79, 31.82], [-12.13, 13.95, 30.61], [-10.45, 12.41, 29.43], [-10.11, 14.92, 29.51], [-11.9, 16.41, 28.35], [-14.01, 14.32, 41.0], [-16.02, 13.41, 39.75], [1.71, 2.76, 39.75], [0.02, 4.34, 38.73], [-15.88, 14.63, 37.54], [-0.45, 0.59, 36.39], [-0.14, 3.1, 36.4], [1.89, 4.03, 35.21], [-14.02, 14.32, 34.13], [-16.02, 13.36, 32.96], [1.73, 2.77, 32.96], [0.02, 4.34, 31.86], [-15.87, 14.58, 30.65], [-14.19, 13.01, 29.52], [-13.85, 15.54, 29.62], [1.87, 4.03, 28.54], [-0.29, 1.85, 41.0], [2.07, 5.3, 39.75], [-2.03, 3.38, 39.75], [-3.72, 4.96, 38.73], [-2.16, 2.16, 37.54], [0.17, 5.58, 36.39], [-3.88, 3.72, 36.4], [-1.85, 4.65, 35.21], [-0.3, 1.85, 34.13], [2.06, 5.27, 32.97], [-2.03, 3.41, 32.96], [-3.73, 4.99, 31.82], [-2.17, 2.16, 30.65], [-0.45, 0.55, 29.62], [-0.12, 3.09, 29.68], [-1.83, 4.65, 28.53]], "largest_force_eV_per_A": 0.02}, "notes_on_the_results": {"warnings": ["The joined cell has rearranged, moving an atom of Na in NaMgAs by 1.5 Å, and another search could end elsewhere."]}, "run_times": ["structure search with the learned potential PET-MAD and D3 (238 atoms): 341 s on 16 vCPUs (AMD EPYC).", "r²SCAN+rVV10 potentials and edges of a bulk crystal in our DFT code (6 atoms): 4 s on 16 vCPUs (AMD EPYC).", "HSE06 band edges of a bulk crystal in our DFT code (6 atoms): 12 s on 16 vCPUs (AMD EPYC).", "r²SCAN+rVV10 relaxation of a slab in our DFT code, 3 runs (112 to 238 atoms): 265 to 1,677 s each on 16 vCPUs (AMD EPYC, Intel Xeon).", "r²SCAN+rVV10 single point of a slab in our DFT code (238 atoms): 805 s on 60 vCPUs (Intel Xeon).", "r²SCAN+rVV10 single point of a slab in our DFT code, 2 runs (112 to 126 atoms): 297 to 567 s each on 16 vCPUs (Intel Xeon)."]}